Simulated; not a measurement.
{"material": "Pnma Ni₂Ge(101) on P-3m1 Ge₂Sb₂Te₅(0001)", "family": "metals on semiconductors and insulators", "design": {"substrate": "Ge2Sb2Te5", "film": "Ni2Ge", "fit": 1}, "method": "One abrupt interface between two stoichiometric slabs in vacuum, at 0 K, with the film strained to the substrate. Indices are on the axes of each space group's standard setting. Each crystal was relaxed beforehand in r²SCAN+rVV10 in VASP. The learned potential PET-MAD ranked its faces and endings, and with D3 chose the arrangement, and but for magnetic metals and some other magnets set the film's thinning and inner displacements and each slab's far face, which DFT holds as they are. r²SCAN+rVV10 in our DFT code (PAW, 480 eV, dipole correction) relaxed up to 6 Å on each side of the interface, and the same atoms of each slab alone, for up to three pairs of endings. The values are those of the pair with the highest work of separation less the cost of its two cuts, which is the potential's less what the bare slabs gain in DFT. Band edges are those of the unstrained bulk crystals in HSE06, plus any spin–orbit shift from r²SCAN in VASP, lined up by the atoms' potentials in each slab's middle, and followed to the interface along any field there.", "check_against_measurements": {"summary": "The barriers were compared with published measurements on 249 pairs, whatever face was measured and with a pair's two barriers related by its measured gap, and were 0.45 eV off for electrons and 0.53 for holes (root mean square), with the largest misses on wide gaps. Their differences between two substrates under one metal beat predicting none, though for electrons only narrowly without the gaps of over 5 eV, but those between two metals on one substrate didn't: they were 0.44 eV off against 0.38, though 70% of those measured at 0.2 eV or more had the right sign. The works were compared with those of 62 pairs, mostly from liquid drops on ceramics or glass and then raised by 28% (the median by which the solid metals' calculated surface energies exceed their liquids' measured surface tensions), and were 0.76 J/m² too high on average, most of all on nitrides, SiC and diamond, and their differences were worse than predicting none (1.04 against 0.54 J/m²). The dipole is unchecked. Where two metals' barriers were calculated to differ by 0.65 eV or more, the measured difference was typically a third of that, so a ranking of metals is the calculation's, and may not hold in real contacts. The 25 electron barriers that were calculated at 0.6 eV or less, with 1.5 eV or more for holes, were 0.5 eV too low on average. About a fifth of the library was added after this comparison: most of its magnets, ordered alloys and semimetals, every crystal of over 24 atoms, and those with Pr, Nd or a noble gas. Eleven electron barriers with those metals, seven of them Cr's, were then 0.77 eV off, or 0.43 without Cr on BN, which was 2.2 eV too low. Three more were stopped unfinished.", "properties": {"electron barrier": {"bar": "missed, with an error in a change of substrate of 0.63 eV, against a bar of 0.40 and 1.31 for predicting no change", "least_change_taken_as_resolved": "0.65 eV"}, "hole barrier": {"bar": "missed, with an error in a change of substrate of 0.80 eV, against a bar of 0.40 and 1.71 for predicting no change", "least_change_taken_as_resolved": "0.8 eV"}}, "failed": {"a barrier's change between two metals on one substrate": "an error of 0.44 eV, against a bar of 0.40 and 0.38 for predicting no change", "work of separation": "an error in a change of 1.04 J/m², against a bar of 0.45 and 0.54 for predicting no change"}}, "known_limit": "Against measurements of liquid metals on crystals with a gap, this method's works of separation did worse than predicting no change. They are those of ideal, clean faces, and can be many times the measured ones, above all on diamond, SiC and nitrides.", "warnings": ["Spin–orbit coupling may close or invert Ge₂Sb₂Te₅'s gap, which these edges don't allow for, so they may be out by a few tenths of an eV.", "Ge₂Sb₂Te₅ is a small ordered cell, which stands for a crystal whose mixed atoms are usually disordered. Its gap and band edges may differ from a random one's by a few tenths of an eV.", "Nothing tests how far the two crystals would react in time, or whether this interface could be grown. Other faces, endings or oxygen contents can give very different values."], "caution": "Some of these results are doubtful; see the notes after them.", "substrate": {"formula": "Ge2Sb2Te5", "space_group": "P-3m1", "lattice_lengths_A": [4.243, 4.243, 17.33], "face": "(0001)", "cells_in_the_ending": 1, "outer_planes_before_relaxing": "Te, Sb at 1.7 Å", "on_the_relaxed_bare_face": "each element's outermost atom lies at a depth of 0.0 Å for Te, 1.7 Å for Sb and 5.4 Å for Ge", "hse06_gap_eV": 0.33, "r2scan_rvv10_gap_without_spin_orbit_coupling_eV": 0.37, "spin_orbit_coupling_included": true, "bare_ionisation_energy_eV": 4.69, "bare_electron_affinity_eV": 4.36}, "film": {"formula": "Ni2Ge", "space_group": "Pnma", "lattice_lengths_A": [5.055, 3.787, 7.165], "face": "(101)", "cells_in_the_ending": 1, "outer_planes_before_relaxing": "NiGe, Ni₂Ge at 0.8 Å, Ni at 1.2 Å, NiGe at 2.3 Å", "on_the_relaxed_bare_face": "each element's outermost atom lies at a depth of 0.0 Å for Ge and 0.4 Å for Ni", "note": "The lattice lengths are the unstrained crystal's, and the bare levels the strained film's.", "bare_work_function_eV": 4.94}, "fit": "2 cells of Ni₂Ge(101) on 4 of Ge₂Sb₂Te₅(0001), with [010] along [1-100], in 62.4 Å² and 144 atoms; the film is strained by −3.0% and −3.2% in the plane and +4.7% along its normal", "values": {"electron_barrier_eV": 0.21, "hole_barrier_eV": 0.12, "work_of_separation_J_per_m2": 0.96, "shortest_distance_across_A": 2.45, "interface_dipole_eV": 0.37}, "standard_errors": {}, "definitions": {"electron_barrier_eV": "The substrate's conduction edge less the Fermi level.", "hole_barrier_eV": "The Fermi level less the substrate's valence edge.", "work_of_separation_J_per_m2": "The energy to part the interface into two relaxed slabs, with the film still strained.", "shortest_distance_across_A": "The shortest distance between an atom of the substrate and one of the film.", "interface_dipole_eV": "How far joining raises the film's levels against the substrate's, from where a common vacuum level puts them."}, "search": ["the learned potential PET-MAD, with D3's dispersion, relaxed 32 placings of 2 pairs of endings, and has a work of separation of 1.05 J/m² for this one", "Ge₂Sb₂Te₅ ends, before relaxing and in one cell of its face, in Te, Sb at 1.7 Å", "Ni₂Ge ends, before relaxing and in one cell of its face, in NiGe, Ni₂Ge at 0.8 Å, Ni at 1.2 Å, NiGe at 2.3 Å"], "other_endings": ["in the same DFT with Ni₂Ge ending in NiGe, Ni₂ at 0.5 Å, NiGe at 1.1 Å, NiGe at 2.1 Å, which ranks 0.11 J/m² behind: electron barrier 0.05 eV, hole barrier 0.28 eV, dipole +0.43 eV and work of separation 1.07 J/m², with a bare work function of 4.85 eV for Ni₂Ge and Ni–Te nearest across (its joined cell's furthest atom, of Te, moved 0.52 Å)"], "bonding": "shortest distance across 2.45 Å (Ni–Te, the film's atom first); contacts within 1.17 times their covalent radii and 0.7 Å of both atoms' shortest: Ni–Te 9.6 per nm² at 2.45–2.60 Å, Ge–Te 1.6 per nm² at 2.91 Å", "structure": {"cell_A": [[0.0, 7.35, 0.0], [-8.487, 0.0, 0.0], [0.0, 0.0, 60.48]], "symbols": "Te Sb Te Ge Te Ge Te Sb Te Te Sb Te Ge Te Ge Te Sb Te Te Sb Te Ge Te Ge Te Sb Te Te Sb Te Ge Te Ge Te Sb Te Te Sb Te Ge Te Ge Te Sb Te Te Sb Te Ge Te Ge Te Sb Te Te Sb Te Ge Te Ge Te Sb Te Te Sb Te Ge Te Ge Te Sb Te Ge Ni Ni Ni Ge Ni Ni Ge Ni Ni Ni Ge Ge Ni Ni Ni Ge Ni Ni Ge Ni Ni Ni Ge Ge Ni Ni Ni Ge Ni Ni Ge Ni Ni Ni Ge Ge Ni Ni Ni Ge Ni Ni Ge Ni Ni Ni Ge Ge Ni Ni Ni Ge Ni Ni Ge Ni Ni Ni Ge Ge Ni Ni Ni Ge Ni Ni Ge Ni Ni Ni Ge", "substrate_atoms": 72, "positions_from_the_learned_potential_A": [[-2.12, 1.23, 7.44], [-4.24, 0.0, 9.15], [-4.24, 2.45, 11.17], [-2.12, 1.22, 12.83], [-4.24, -0.0, 14.54], [-4.24, 2.45, 16.26], [-2.12, 1.22, 17.92], [-4.24, -0.0, 19.95], [-4.24, 2.45, 21.65], [-2.12, 1.22, 24.77], [-4.24, -0.0, 26.47], [-4.24, 2.45, 28.5], [-2.12, 1.22, 30.16], [-4.24, -0.0, 31.88], [-4.24, 2.45, 33.59], [-2.18, 1.14, 35.34], [-4.37, 7.21, 37.19], [-4.07, 2.37, 38.86], [-4.24, 4.9, 7.44], [-6.36, 3.68, 9.15], [-6.36, 6.13, 11.17], [-4.24, 4.9, 12.83], [-6.36, 3.67, 14.54], [-6.36, 6.12, 16.26], [-4.24, 4.9, 17.92], [-6.36, 3.67, 19.95], [-6.36, 6.12, 21.65], [-4.24, 4.9, 24.77], [-6.36, 3.67, 26.47], [-6.36, 6.12, 28.5], [-4.24, 4.9, 30.16], [-6.36, 3.67, 31.88], [-6.36, 6.12, 33.59], [-4.22, 4.88, 35.22], [-6.37, 3.8, 37.23], [-7.06, 6.1, 39.84], [-6.36, 1.23, 7.44], [-8.48, 0.0, 9.15], [-8.48, 2.45, 11.17], [-6.36, 1.22, 12.83], [0.0, 0.0, 14.54], [0.0, 2.45, 16.26], [-6.36, 1.22, 17.92], [0.0, 0.0, 19.95], [0.0, 2.45, 21.65], [-6.36, 1.22, 24.77], [0.0, 0.0, 26.47], [0.0, 2.45, 28.5], [-6.36, 1.22, 30.16], [0.0, 0.0, 31.88], [0.0, 2.45, 33.59], [-6.42, 1.36, 35.32], [-8.44, 7.32, 37.39], [-8.42, 2.46, 39.0], [-8.48, 4.9, 7.44], [-2.12, 3.68, 9.15], [-2.12, 6.13, 11.17], [0.0, 4.9, 12.83], [-2.12, 3.67, 14.54], [-2.12, 6.12, 16.26], [0.0, 4.9, 17.92], [-2.12, 3.67, 19.95], [-2.12, 6.12, 21.65], [0.0, 4.9, 24.77], [-2.12, 3.67, 26.47], [-2.12, 6.12, 28.5], [0.0, 4.9, 30.16], [-2.12, 3.67, 31.88], [-2.12, 6.12, 33.59], [-8.42, 4.91, 35.25], [-2.07, 3.64, 37.18], [-2.28, 6.11, 38.85], [-7.14, 6.06, 53.04], [-0.33, 0.55, 52.65], [-4.9, 6.06, 52.22], [-3.02, 0.55, 52.34], [-1.75, 6.07, 52.52], [-6.6, 0.55, 51.69], [-8.3, 6.06, 50.9], [-4.55, 0.55, 50.65], [-3.13, 6.06, 50.47], [-1.41, 0.55, 50.35], [-5.9, 6.06, 49.83], [-7.62, 0.55, 49.58], [-1.5, 6.06, 48.81], [-3.23, 0.55, 48.57], [-7.7, 6.06, 48.0], [-5.86, 0.55, 48.04], [-4.5, 6.06, 47.82], [-0.89, 0.55, 47.47], [-2.5, 6.05, 46.62], [-7.38, 0.55, 46.25], [-6.02, 6.06, 46.04], [-4.17, 0.55, 46.1], [-0.18, 6.06, 45.53], [-1.87, 0.55, 45.27], [-4.19, 6.06, 44.6], [-5.99, 0.58, 44.25], [-1.92, 6.05, 43.65], [-0.17, 0.55, 43.67], [-7.3, 6.06, 43.47], [-3.56, 0.55, 43.26], [-5.2, 6.05, 42.53], [-1.64, 0.56, 41.82], [-0.31, 6.05, 41.64], [-6.93, 0.49, 41.75], [-3.04, 6.07, 41.23], [-4.68, 0.52, 41.16], [-7.14, 2.39, 53.04], [-0.33, 4.23, 52.65], [-4.9, 2.39, 52.22], [-3.02, 4.23, 52.34], [-1.75, 2.39, 52.52], [-6.6, 4.23, 51.69], [-8.3, 2.39, 50.9], [-4.55, 4.23, 50.65], [-3.13, 2.39, 50.47], [-1.41, 4.22, 50.35], [-5.9, 2.39, 49.83], [-7.62, 4.22, 49.58], [-1.5, 2.39, 48.81], [-3.23, 4.23, 48.57], [-7.7, 2.39, 48.0], [-5.86, 4.23, 48.04], [-4.5, 2.39, 47.82], [-0.89, 4.22, 47.47], [-2.5, 2.38, 46.62], [-7.39, 4.22, 46.25], [-6.01, 2.38, 46.06], [-4.17, 4.21, 46.1], [-0.17, 2.38, 45.5], [-1.87, 4.21, 45.27], [-4.23, 2.38, 44.55], [-5.99, 4.19, 44.25], [-1.92, 2.38, 43.63], [-0.17, 4.22, 43.67], [-7.34, 2.38, 43.29], [-3.58, 4.22, 43.26], [-5.24, 2.39, 42.45], [-1.67, 4.21, 41.83], [-0.31, 2.4, 41.45], [-6.91, 4.28, 41.75], [-3.05, 2.37, 41.29], [-4.66, 4.25, 41.13]], "relaxed_positions_A": [[-2.12, 1.23, 7.44], [-4.24, 0.0, 9.15], [-4.24, 2.45, 11.17], [-2.12, 1.22, 12.83], [-4.24, 0.0, 14.54], [-4.24, 2.45, 16.26], [-2.12, 1.22, 17.92], [-4.24, 0.0, 19.95], [-4.24, 2.45, 21.65], [-2.12, 1.22, 24.77], [-4.24, 0.0, 26.47], [-4.24, 2.45, 28.5], [-2.12, 1.22, 30.16], [-4.24, 0.0, 31.88], [-4.24, 2.45, 33.59], [-2.12, 1.21, 35.32], [-5.32, 6.64, 37.96], [-4.06, 2.46, 38.99], [-4.24, 4.9, 7.44], [-6.36, 3.68, 9.15], [-6.36, 6.13, 11.17], [-4.24, 4.9, 12.83], [-6.36, 3.67, 14.54], [-6.36, 6.12, 16.26], [-4.24, 4.9, 17.92], [-6.36, 3.67, 19.95], [-6.36, 6.12, 21.65], [-4.24, 4.9, 24.77], [-6.36, 3.67, 26.47], [-6.36, 6.12, 28.5], [-4.24, 4.9, 30.16], [-6.36, 3.67, 31.88], [-6.36, 6.12, 33.59], [-4.19, 4.82, 35.18], [-6.18, 3.97, 37.15], [-7.4, 6.12, 40.08], [-6.36, 1.23, 7.44], [-8.48, 0.0, 9.15], [-8.48, 2.45, 11.17], [-6.36, 1.22, 12.83], [0.0, 0.0, 14.54], [0.0, 2.45, 16.26], [-6.36, 1.22, 17.92], [0.0, 0.0, 19.95], [0.0, 2.45, 21.65], [-6.36, 1.22, 24.77], [0.0, 0.0, 26.47], [0.0, 2.45, 28.5], [-6.36, 1.22, 30.16], [0.0, 0.0, 31.88], [0.0, 2.45, 33.59], [-6.4, 1.2, 35.21], [-8.5, 7.63, 37.13], [-8.35, 2.56, 39.11], [-8.48, 4.9, 7.44], [-2.12, 3.68, 9.15], [-2.12, 6.13, 11.17], [0.0, 4.9, 12.83], [-2.12, 3.67, 14.54], [-2.12, 6.12, 16.26], [0.0, 4.9, 17.92], [-2.12, 3.67, 19.95], [-2.12, 6.12, 21.65], [0.0, 4.9, 24.77], [-2.12, 3.67, 26.47], [-2.12, 6.12, 28.5], [0.0, 4.9, 30.16], [-2.12, 3.67, 31.88], [-2.12, 6.12, 33.59], [-8.39, 4.94, 35.28], [-2.02, 3.72, 37.39], [-2.6, 6.23, 38.89], [-7.25, 6.09, 53.15], [-0.44, 0.58, 52.76], [-5.01, 6.09, 52.34], [-3.13, 0.58, 52.46], [-1.85, 6.09, 52.63], [-6.71, 0.58, 51.81], [-8.41, 6.09, 51.02], [-4.66, 0.58, 50.77], [-3.23, 6.09, 50.58], [-1.52, 0.58, 50.46], [-6.01, 6.09, 49.94], [-7.73, 0.58, 49.7], [-1.61, 6.09, 48.93], [-3.34, 0.58, 48.68], [-7.81, 6.09, 48.12], [-5.96, 0.58, 48.16], [-4.6, 6.09, 47.94], [-1.0, 0.57, 47.59], [-2.61, 6.08, 46.74], [-7.49, 0.58, 46.38], [-6.13, 6.09, 46.17], [-4.25, 0.57, 46.18], [-0.25, 6.08, 45.62], [-1.97, 0.58, 45.4], [-4.39, 6.08, 44.67], [-6.17, 0.61, 44.38], [-2.14, 6.08, 43.86], [-0.34, 0.56, 43.76], [-7.41, 6.08, 43.58], [-3.73, 0.57, 43.34], [-5.34, 6.05, 42.59], [-1.8, 0.59, 41.91], [-0.55, 6.07, 41.91], [-7.09, 0.5, 41.86], [-3.18, 6.07, 41.31], [-4.86, 0.55, 41.25], [-7.25, 2.42, 53.15], [-0.44, 4.25, 52.76], [-5.01, 2.41, 52.34], [-3.13, 4.25, 52.46], [-1.85, 2.42, 52.63], [-6.71, 4.25, 51.81], [-8.41, 2.41, 51.02], [-4.66, 4.25, 50.77], [-3.23, 2.42, 50.58], [-1.52, 4.25, 50.46], [-6.01, 2.42, 49.94], [-7.73, 4.25, 49.7], [-1.61, 2.41, 48.93], [-3.34, 4.25, 48.68], [-7.81, 2.41, 48.12], [-5.96, 4.25, 48.16], [-4.6, 2.42, 47.94], [-1.0, 4.25, 47.59], [-2.61, 2.41, 46.74], [-7.49, 4.24, 46.39], [-6.11, 2.41, 46.19], [-4.25, 4.24, 46.18], [-0.23, 2.41, 45.57], [-1.97, 4.23, 45.39], [-4.38, 2.41, 44.64], [-6.17, 4.21, 44.38], [-2.09, 2.41, 43.76], [-0.34, 4.26, 43.75], [-7.51, 2.41, 43.37], [-3.73, 4.24, 43.33], [-5.41, 2.41, 42.56], [-1.82, 4.2, 41.91], [-0.45, 2.4, 41.53], [-7.06, 4.31, 41.82], [-3.2, 2.39, 41.44], [-4.82, 4.22, 41.19]], "largest_force_eV_per_A": 0.041}, "notes_on_the_results": {"warnings": ["The joined cell has rearranged, moving an atom of Te in Ge₂Sb₂Te₅ by 1.5 Å, and another search could end elsewhere."]}, "run_times": ["structure search with the learned potential PET-MAD and D3 (144 atoms): 288 s on 16 vCPUs (AMD EPYC).", "r²SCAN+rVV10 potentials and edges of a bulk crystal in our DFT code (9 atoms): 9 s on 16 vCPUs (AMD EPYC).", "HSE06 band edges of a bulk crystal in our DFT code (9 atoms): 17 s on 16 vCPUs (AMD EPYC).", "r²SCAN+rVV10 relaxation of a slab in our DFT code, 5 runs (72 to 144 atoms): 73 to 934 s each on 16 vCPUs (AMD EPYC, Intel Xeon).", "r²SCAN+rVV10 single point of a slab in our DFT code, 5 runs (72 to 144 atoms): 112 to 545 s each on 16 vCPUs (AMD EPYC)."]}